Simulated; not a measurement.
{"reaction": "HfCl4 + SiH3NHSiH3 → Hf(N(SiH3)2)Cl3 + HCl", "site": "SiH3NHSiH3 stands for an imide bridge. The surface is silicon nitride.", "what": "Exchange. It breaks Hf–Cl and H–N, and makes Hf–N and H–Cl.", "about": "In area-selective deposition, unwanted growth often starts at a few sites or flaws of the surface that should stay bare. This is one first reaction at such a site, of a precursor, a fragment of one, an inhibitor, a co-reactant or a by-product. The second reactant is a small molecule that stands for one site of a surface, and its other groups only cap the bonds that would go on into the solid. It's free in the gas, so it lacks the solid's stiffness, crowding and neighbouring sites, and a cap that bends round and binds can set a value or a trend. Each molecule is taken as a monomer, though some dimerise, as many of Al's do. The entropies and rates are those of two free molecules, so they don't give a chance of sticking to a surface. The reaction was listed by rule, so the same pair may react faster in another way, and its molecules may never have been made. A complex may be held by a cap, and needn't be the lowest. Formulas show which atoms were joined at the start, and no multiple bonds.", "method": {"program": "PySCF 2.15.1, in Gaussian basis sets with density fitting. Elements beyond Kr have scalar-relativistic core potentials, and lighter ones no relativity.", "search": "The learned potential OrbMol-v2 searched each molecule's shapes, conformers and spins. It sought the path from random guesses with the bonds half made, and by drawing the free molecules together, and followed each saddle down on both sides. Isomers of one complex are taken to interconvert freely.", "structures": "The lowest few forms of each molecule and the lowest path's saddles were relaxed in ωB97X-D3(BJ), in def2-TZVP with def2-SVP on C and H. So were that path's intermediates, and the reactants' complex and the deepest one where the potential binds them by over 34 kJ/mol, in one whole spin. That functional also gave the harmonic vibrations (by finite differences), the dipoles, the Mayer bond orders and the Hirshfeld charges, whose free atoms are spherical, spin-restricted Hartree–Fock ones.", "energies": "Single points on those structures in def2-TZVPD, with no counterpoise correction. ωB97M-V is the main method, and each molecule has the spin that is lowest in it. Open shells are unrestricted, and so is a singlet saddle, pair's complex or molecule with a partly filled d shell, where ωB97X-D3(BJ) finds that lower. Those states were tested for stability only in that functional, from which the others start. The d⁰ molecules of Cr, Ru and Os were tested too, unless a doubt says otherwise, but are taken as open shells only where all four functionals prefer that by 8 kJ/mol or more, since exact exchange favours it. Other singlet molecules are restricted and untested. r²SCAN has no exact exchange, and usually puts barriers too low. Spin–orbit coupling is left out, but for the levels of free O, OH and halogen atoms, which are from separate first-order PBE0 runs in our DFT code.", "CCSD(T)": "On restricted Hartree–Fock orbitals with a frozen core, in def2-TZVPP, plus MP2's change on going to def2-QZVPP. It isn't extrapolated to a complete basis. Transition metals' outer s and p shells, and the d shells of Ga to Br and In to I, are correlated in these valence bases with no counterpoise correction, which overbinds their saddles and complexes (by up to 26 kJ/mol, or 39%, in a few tests in MP2).", "thermal_terms": "Ideal gases at 1 bar, of rigid rotors with unscaled harmonic vibrations, each in one conformer. The entropy of modes under about 100 cm⁻¹ is damped by Grimme's formula. All the methods share these terms.", "rates": "Transition-state theory from the free reactants over each saddle, with Eckart's tunnelling. That is in series with their meeting, as hard spheres 5 Å across, and with the products' parting, by detailed balance with such a meeting (or for a single product, with its falling apart at kT/h). They're forward rates, in the limit of high pressure, with any complex in a steady state. An error of 10 kJ/mol changes one eightfold at 300 °C. The shared entropies' error can be tenfold too, and isn't in the spread."}, "known_errors": ["Against measurements on small molecules, ωB97M-V missed three of our five marks. Its reaction enthalpies are off by 7 kJ/mol on average (8%) in 27 cases with no transition metal, which passed, and by 20 (24%) in 14 with one, which missed. Its 16 rates of abstraction are off threefold on average, which passed. Its 12 other rates are off twentyfold, and their changes between like cases by 106%, which missed. The worst are its only two of transition metals: Ti(NMe2)4 with NH3 is ten million times too slow, for no known reason, and Fe(CO)4 with H2, which changes spin, 20,000 times too fast. Its 20 activation energies are off by 7 kJ/mol (42%), which missed. In that order CCSD(T), which lacks that Ti case, is off by 6%, 16%, elevenfold, eightfold and 21%. Four more cases have no calculated rate. Nearly all the rates are of silanes and germanes, and none is of Mo, W, Ru, Rh or Ir, nor of an exchange between centres, a silylation, an addition to an oxo or a transfer of O.", "In 47 random cases with a rate, most of them small, a separate search from other random starts gave one over ten times higher in 1 (2%), by 300,000 times, and over ten times lower in 2.", "DFT refines only the potential's lowest saddle for a stage, unless that fails. ", "No site's model was checked against a measurement on a surface. So a small difference between two sites may be chance."], "molecules": {"HfCl4": {"spin": "singlet", "reacting_bonds": ["Hf–Cl 2.31 Å, order 1.17"], "charges_e": ["Hf +0.66"], "dipole_D": 0.0, "symmetry_number": 12}, "SiH3NHSiH3": {"spin": "singlet", "reacting_bonds": ["H–N 1.01 Å, order 0.91"], "dipole_D": 0.92, "symmetry_number": 2}, "Hf(N(SiH3)2)Cl3": {"spin": "singlet", "reacting_bonds": ["Hf–N 2.01 Å, order 1.04"], "charges_e": ["Hf +0.66"], "dipole_D": 2.63, "symmetry_number": 1}, "HCl": {"spin": "singlet", "reacting_bonds": ["H–Cl 1.28 Å, order 0.99"], "dipole_D": 1.26, "symmetry_number": 1}}, "reaction_enthalpy_at_298_K_kJ_mol": {"ωB97M-V": 54.7, "PW6B95-D3(BJ)": 53.0, "PBE0-D3(BJ)": 55.0, "r²SCAN-D4": 58.7, "CCSD(T)": 49.4, "range": "9.3 kJ/mol, 17% of their mean size", "signs": "agree"}, "of_which_zero_point_kJ_mol": -9.1, "reaction_entropy_at_298_K_J_mol_K": -21.4, "ωB97M-V_reaction_free_energy_at_1_bar_kJ_mol": {"100 °C": 62.9, "200 °C": 65.2, "300 °C": 67.4, "400 °C": 69.5}, "paths": [{"whole_spin": "singlet", "tries": 192, "path": "The lowest found. A lower one may exist.", "stages": [{"imaginary_mode_cm-1": "187i", "enthalpy_over_the_free_reactants_at_298_K_kJ_mol": {"ωB97M-V": 60.3, "PW6B95-D3(BJ)": 57.7, "PBE0-D3(BJ)": 54.1, "r²SCAN-D4": 57.3, "CCSD(T)": 55.9, "range": "6.2 kJ/mol, 11% of their mean size", "signs": "agree"}, "of_which_zero_point_kJ_mol": -5.7, "entropy_at_298_K_J_mol_K": -171.1, "parting": ["Hf–Cl 2.84 Å, order 0.35", "H–N 1.72 Å, order 0.10"], "forming": ["Hf–N 2.11 Å, order 0.78", "H–Cl 1.35 Å, order 0.81"], "other_bonds_between_the_two": ["Hf–Si 2.93 Å, order 0.19", "Hf–H 2.41 Å, order 0.15"], "charge_on_the_first_reactants_atoms_e": -0.01, "structure_Å": "Hf 0.00 0.00 0.00; Cl 0.59 1.64 1.54; Cl -1.41 -1.38 1.24; Cl 1.79 -1.45 -0.50; Cl 1.21 1.60 -2.02; Si -1.96 -0.31 -2.16; H -0.86 -1.30 -1.84; H -3.26 -0.93 -1.83; H -1.86 0.01 -3.60; N -1.49 0.98 -1.12; H -0.13 1.69 -1.90; Si -2.55 2.19 -0.46; H -2.88 1.88 0.95; H -3.81 2.21 -1.27; H -1.89 3.51 -0.54"}], "lowest_complexes_found": [{"what": "the reactants' complex", "enthalpy_over_the_free_reactants_at_298_K_kJ_mol": {"ωB97M-V": -64.2, "PW6B95-D3(BJ)": -63.3, "PBE0-D3(BJ)": -60.5, "r²SCAN-D4": -53.3, "range": "10.9 kJ/mol, 18% of their mean size", "signs": "agree"}, "entropy_at_298_K_J_mol_K": -175.3, "parting": ["Hf–Cl 2.36 Å, order 1.05", "H–N 1.02 Å, order 0.88"], "forming": ["Hf–N 2.39 Å, order 0.38", "H–Cl 2.76 Å, order 0.00"], "charge_on_the_first_reactants_atoms_e": -0.14}]}], "rates": {"°C": [100, 200, 300, 400], "log10_rate_constant_cm3_per_molecule_and_s": {"ωB97M-V": [-23.8, -21.9, -20.6, -19.6], "PW6B95-D3(BJ)": [-23.4, -21.6, -20.3, -19.4], "PBE0-D3(BJ)": [-22.9, -21.2, -20.0, -19.1], "r²SCAN-D4": [-23.4, -21.5, -20.3, -19.4], "CCSD(T)": [-23.2, -21.4, -20.2, -19.3], "range": [0.9, 0.7, 0.6, 0.5]}, "ωB97M-V_log10_chance_per_collision": [-14.3, -12.4, -11.1, -10.2], "ωB97M-V_limited_at_300_°C_by": "a saddle", "ωB97M-V_tunnelling_factor_at_the_highest_saddle": [1.0, 1.0, 1.0, 1.0]}, "doubts": ["Some of these results are doubtful; see the notes after them."], "notes_on_the_results": {"doubts": ["The highest saddle is also held by another of the model's groups (Hf–H 2.41 Å, order 0.15). Unless that is a neighbouring group of the site itself, a surface may not offer it, so the saddle may lie too low."]}, "run_times": ["search over shapes, conformers and spins, with the learned potential OrbMol-v2, 4 runs (2 to 13 atoms): 10 to 28 s each on 4 vCPUs (AMD EPYC, Intel Xeon).", "ωB97X-D3(BJ) relaxations and vibrations, and single points in four functionals, in PySCF, 2 runs (5 to 13 atoms): 181 to 979 s each on 8 vCPUs (AMD EPYC, Intel Xeon).", "ωB97X-D3(BJ) relaxations and vibrations, and single points in four functionals, in PySCF, 2 runs (2 to 10 atoms): 8 to 154 s each on 4 vCPUs (AMD EPYC, Intel Xeon).", "search for a reaction's path, with the learned potential OrbMol-v2, 2 runs (15 atoms): 303 to 600 s each on 16 vCPUs (AMD EPYC).", "ωB97X-D3(BJ) saddle search and vibrations, and single points in four functionals, in PySCF (15 atoms): 873 s on 16 vCPUs (AMD EPYC).", "ωB97X-D3(BJ) relaxation of a complex, its vibrations, and single points in four functionals, in PySCF (15 atoms): 1,040 s on 16 vCPUs (AMD EPYC).", "CCSD(T) in a triple-zeta basis, and MP2 in that and a quadruple-zeta one, in PySCF (15 atoms): 3,048 s on 32 vCPUs (AMD EPYC).", "CCSD(T) in a triple-zeta basis, and MP2 in that and a quadruple-zeta one, in PySCF, 2 runs (5 to 10 atoms): 98 to 256 s each on 8 vCPUs (AMD EPYC).", "CCSD(T) in a triple-zeta basis, and MP2 in that and a quadruple-zeta one, in PySCF (13 atoms): 3,502 s on 16 vCPUs (AMD EPYC).", "CCSD(T) in a triple-zeta basis, and MP2 in that and a quadruple-zeta one, in PySCF (2 atoms): 4 s on 4 vCPUs (AMD EPYC)."]}